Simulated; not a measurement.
{"subject": "Segregation of H to the (21-31) twin boundary of Ru (hcp)", "series": ["Guests at the (21-31) twin boundary of Ru (hcp), in which the guest changes", "H at the grain boundaries of Ru (hcp), in which the boundary changes", "H at the (21-31) twin boundary of hcp metals, in which the host changes"], "method": "Plane-wave PAW r²SCAN, at a cutoff of 510 eV, with no spin–orbit coupling, zero-point energy or entropy. The periodic cell has 168 sites and one guest for every 0.93 nm² of the boundary, 8.9 Å from its images. Its size is fixed, and its second boundary, whose atoms are held, is 12.4 Å away. The learned potential PET-MAD proposed forms at the boundary from 80 starts. r²SCAN relaxed 7 of those forms, mostly the likeliest to be lowest. The perfect crystal, in a cell of 96 sites, was searched likewise. The starts had the guest both on sites and in holes, and an atom that it replaces goes to the perfect crystal. A guest beside a vacancy wasn't tried, and a large one may lie lower there. Relaxations ran to 0.015 eV/Å, looser than the program's default, on 4 k-points with a Gaussian smearing of 0.25 eV. Each energy is a single point on 25 k-points, at a smearing of 0.15 eV, with a search for lower electronic states, extrapolated to no smearing. In those the program solves a few k-points and interpolates to the rest, which isn't its default, and the search's trials take a coarser mesh. The other cells' meshes are about as dense. The other methods are such single points on r²SCAN's lowest structures, scaled to their own volume of Ru: PBEsol (480 eV, lengths × 0.9954) and RPBE (480 eV, lengths × 1.0116). Neighbours are an element's atoms up to 1.25 times as far as its nearest. A segregation energy is a form's energy less that of the guest's lowest form in the perfect crystal, so a negative one means that the boundary binds it. Whether the guest would dissolve or precipitate isn't tested.", "known_errors": "In our tests on 14 cases in metals, twice the area moved the lowest segregation energy by 0.04 eV on average (6% of the mean size, and at most 0.20 eV), and the change in the work of separation by 0.05 eV on average (5% of the mean size, and at most 0.39 eV). Harder searches on other potentials found a form over 0.05 eV lower, in the bulk or at the boundary, in none of 40 random cases, and on the faces in 1 of 40.", "lab_check": "This sort missed its lab check, of segregation energies in metals. Differences between guests' enthalpies in one metal were off by 0.43 eV, or 139% of their measured size. The median of three of our higher-energy boundaries stood for a polycrystal. Ours is the lowest site's energy at 0 K, while a measurement is made hot, and averages over many sites.", "clean_boundary": {"method": "r²SCAN", "crystal": "hcp", "disorientation_deg": 31.92, "energy_J_m2": 1.965, "excess_volume_A": 0.3, "work_of_separation_J_m2": 5.08, "roomiest_hole_radius_A": 2.09, "roomiest_hole_radius_in_the_bulk_A": 1.89, "repeat_in_coincidence_cells": 1, "found_by": "A search of 1,665 trials on interatomic potentials, ranked by the learned PET-MAD, varied the grains' slide, the boundary's number of atoms and its repeat, at the crystal's composition. r²SCAN relaxed the lowest candidates, and this is the lowest of those that ended soundly, or the simplest that ties with it."}, "in_the_perfect_crystal": [{"form": "interstitial", "r²SCAN": {"nearest_site_of_the_clean_cell_A": 1.89, "guest_to_neighbours_A": {"Ru": [1.93, 1.93, 1.93, 1.93, 1.93, 1.93]}, "guest_Voronoi_volume_A3": 7.2, "largest_move_of_the_host_A": 0.04, "guest_Bader_charge_e": -0.23}}, {"form": "interstitial", "r²SCAN": {"nearest_site_of_the_clean_cell_A": 1.63, "guest_to_neighbours_A": {"Ru": [1.73, 1.73, 1.74, 1.74]}, "guest_Voronoi_volume_A3": 8.0, "largest_move_of_the_host_A": 0.1, "guest_Bader_charge_e": -0.28, "above_the_lowest_eV": 0.48}}], "at_the_boundary": [{"form": "interstitial, 0.2 Å from the plane", "such_places_per_nm2": 3.21, "r²SCAN": {"nearest_site_of_the_clean_cell_A": 1.82, "guest_to_neighbours_A": {"Ru": [1.87, 1.89, 1.9, 2.09, 2.21]}, "guest_Voronoi_volume_A3": 9.8, "largest_move_of_the_host_A": 0.05, "guest_Bader_charge_e": -0.21, "segregation_energy_eV": -0.42}}, {"form": "interstitial, 0.9 Å from the plane", "such_places_per_nm2": 3.21, "r²SCAN": {"nearest_site_of_the_clean_cell_A": 1.8, "guest_to_neighbours_A": {"Ru": [1.85, 1.91, 1.99, 2.0, 2.31]}, "guest_Voronoi_volume_A3": 9.3, "largest_move_of_the_host_A": 0.06, "guest_Bader_charge_e": -0.23, "segregation_energy_eV": -0.32}}, {"form": "interstitial, 0.7 Å from the plane", "such_places_per_nm2": 3.21, "r²SCAN": {"nearest_site_of_the_clean_cell_A": 1.82, "guest_to_neighbours_A": {"Ru": [1.89, 1.91, 1.95, 1.98]}, "guest_Voronoi_volume_A3": 10.1, "largest_move_of_the_host_A": 0.07, "guest_Bader_charge_e": -0.19, "segregation_energy_eV": -0.31}}, {"form": "interstitial, 0.5 Å from the plane", "such_places_per_nm2": 3.21, "r²SCAN": {"nearest_site_of_the_clean_cell_A": 1.69, "guest_to_neighbours_A": {"Ru": [1.77, 1.89, 2.05]}, "guest_Voronoi_volume_A3": 10.6, "largest_move_of_the_host_A": 0.09, "guest_Bader_charge_e": -0.16, "segregation_energy_eV": -0.3}}, {"form": "interstitial, 1.5 Å from the plane", "such_places_per_nm2": 3.21, "r²SCAN": {"nearest_site_of_the_clean_cell_A": 1.81, "guest_to_neighbours_A": {"Ru": [1.88, 1.89, 2.0, 2.0, 2.01, 2.04]}, "guest_Voronoi_volume_A3": 7.8, "largest_move_of_the_host_A": 0.07, "guest_Bader_charge_e": -0.24, "segregation_energy_eV": -0.15}}, {"form": "in place of Ru, 0.6 Å from the plane", "such_places_per_nm2": 3.21, "r²SCAN": {"site_without_the_guest": {"neighbours": "10 Ru at a mean 2.61 Å", "Voronoi_volume_A3": 13.8}, "guest_off_that_site_A": 1.15, "guest_to_neighbours_A": {"Ru": [1.83, 1.83, 1.92]}, "guest_Voronoi_volume_A3": 12.7, "largest_move_of_the_host_A": 0.23, "guest_Bader_charge_e": -0.23, "segregation_energy_eV": 0.89}}], "lowest_form": {"segregation_energy_eV": {"r²SCAN": -0.42, "PBEsol": -0.42, "RPBE": -0.37}, "agreement": "The methods agree on the sign. In r²SCAN, PBEsol and RPBE the boundary binds the guest. They span 0.05 eV, or 12% of the largest."}, "cohesion": {"method": "The cell is parted at the weakest cut that was found for the clean boundary (others may be as weak) by 13 Å of vacuum, with a dipole correction, and relaxed. The change in the work of separation is the guest's energy on the faces less that in its lowest form at the boundary (Rice and Wang's measure), so a positive one strengthens it and a negative one embrittles it. This is ideal brittle parting, with no plasticity, and it matters only as far as the guest gathers there. r²SCAN relaxed 5 of the potential's forms on the faces.", "lab_check": "This sort passed its lab check, of the sign of a guest's effect on cohesion in metals. Most of those measurements are loose, and the size of the change is unchecked.", "doubts": ["Some of these results are doubtful; see the notes after them."], "with_the_guest_in_its_lowest_form_on_or_just_under_either_face": {"form": "0.7 Å beyond the outermost plane of a face, with one Ru site left empty 2.4 Å away", "r²SCAN": {"site_without_the_guest": {"neighbours": "6 Ru at a mean 2.60 Å"}, "guest_off_that_site_A": 2.44, "guest_to_neighbours_A": {"Ru": [1.77, 1.82]}, "largest_move_of_the_host_A": 0.07, "guest_Bader_charge_e": -0.29, "change_in_work_function_eV": 0.11, "segregation_energy_eV": -0.99}, "change_in_work_of_separation_eV_per_guest": {"r²SCAN": -0.56, "PBEsol": -0.52, "RPBE": -0.59}, "at_this_coverage": {"r²SCAN": {"J_m2": -0.1, "percent_of_the_clean_work": -1.9}}, "agreement": "The methods agree on the sign. In r²SCAN, PBEsol and RPBE it lowers the work of separation of the boundary. They span 0.07 eV, or 12% of the largest."}, "with_the_guest_left_where_that_cut_finds_it": {"form": "added, 0.6 Å beyond the outermost plane of a face", "r²SCAN": {"guest_to_neighbours_A": {"Ru": [1.82, 1.84]}, "largest_move_of_the_host_A": 0.05, "guest_Bader_charge_e": -0.29, "change_in_work_function_eV": 0.03, "segregation_energy_eV": -0.95}, "change_in_work_of_separation_eV_per_guest": {"r²SCAN": -0.52, "PBEsol": -0.47, "RPBE": -0.51}, "at_this_coverage": {"r²SCAN": {"J_m2": -0.09, "percent_of_the_clean_work": -1.8}}, "agreement": "The methods agree on the sign. In r²SCAN, PBEsol and RPBE it lowers the work of this parting, which isn't the easiest. They span 0.05 eV, or 10% of the largest."}, "notes_on_the_results": {"doubts": ["In r²SCAN, on the faces, the cell without the guest is magnetic, which may be an artefact."]}}, "structure": {"about": "The lowest form at the boundary, relaxed in r²SCAN, in Å, from the guest outwards. The boundary is normal to z.", "cell": [[8.669, 6.17, 0.0], [-6.474, 6.17, 0.0], [0.0, 0.0, 24.867]], "atoms": "H 0.00 0.00 0.00; Ru 0.41 0.32 1.79; Ru -0.09 -1.89 -0.06; Ru -0.39 1.81 -0.42; Ru 0.74 -0.03 -1.95; Ru -1.80 -0.26 -1.26; Ru 2.30 -1.28 0.75; Ru -2.78 -1.27 0.74; Ru 1.79 2.46 1.08; Ru 2.22 2.09 -1.19; Ru -0.68 2.73 1.86; Ru -1.07 -1.78 2.68; Ru -2.17 0.60 2.57; Ru 3.27 -0.25 -1.24; Ru -0.74 -2.13 -2.75; Ru -1.04 1.66 -3.00; Ru 1.78 -2.42 -2.02; Ru -2.85 2.09 -1.19; Ru 2.89 0.61 2.57; Ru 0.75 -3.45 1.85; Ru 1.45 -1.51 3.43; Ru -3.25 2.44 1.08; Ru 0.35 3.76 -2.02; Ru -1.83 -3.72 1.08; Ru 1.47 1.95 -3.68; Ru 1.11 2.27 3.64; Ru -0.32 0.15 4.43; Ru -1.41 -4.09 -1.19; Ru 0.04 -0.17 -4.52; Ru -3.27 -2.42 -2.01; Ru 1.05 -4.40 -0.41; Ru -2.49 -0.46 -3.80; Ru 2.56 -0.46 -3.80; Ru -4.31 -0.03 -1.92; Ru -4.65 0.31 1.76; Ru 4.67 1.78 -0.41; Ru 0.85 4.91 0.73; Ru 3.98 -1.77 2.68; Ru -3.60 -1.51 3.43; Ru -1.41 2.56 4.33; Ru 4.02 1.66 -2.99; Ru 4.95 -1.86 -0.05; Ru 1.09 -2.56 -4.65; Ru 0.39 -4.51 -2.99; Ru 4.36 2.72 1.85; Ru -5.14 -1.86 -0.06; Ru -3.58 1.96 -3.68; Ru 4.31 -2.13 -2.75; Ru 2.20 0.45 5.16; Ru 0.01 -3.61 4.32; Ru 2.88 4.04 -2.74; Ru 5.45 0.31 1.76; Ru 2.55 4.40 2.68; Ru 0.02 4.66 3.43; Ru -3.94 2.26 3.65; Ru -0.33 3.61 -4.64; Ru -2.51 -3.90 3.64; Ru -2.85 0.45 5.16; Ru -1.78 -1.95 5.30; Ru -2.15 -4.22 -3.68; Ru -1.77 1.47 -5.54; Ru -1.43 -2.28 -5.40; Ru 5.78 -0.03 -1.92; Ru -0.74 -5.56 2.57; Ru 3.63 2.56 4.32; Ru 0.74 -1.66 6.02; Ru 4.72 0.16 4.43; Ru 3.27 -1.95 5.31; Ru 0.39 2.09 6.19; Ru 0.74 1.79 -6.25; Ru 3.27 1.47 -5.54; Ru -3.95 -2.56 -4.64; Ru 1.82 -0.63 -6.42; Ru -5.01 -0.17 -4.52; Ru 5.09 -0.17 -4.52; Ru 3.62 -2.28 -5.39; Ru -6.82 -0.26 -1.24; Ru 1.13 5.71 -3.80; Ru -5.37 0.16 4.42; Ru 2.19 3.90 -5.40; Ru 1.84 4.22 5.31; Ru -1.06 -0.01 7.05; Ru -0.70 -0.34 -7.14; Ru -3.23 -0.63 -6.42; Ru -0.35 -4.70 -5.54; Ru -0.68 4.51 6.02; Ru -4.31 -1.66 6.02; Ru -2.14 2.40 6.90; Ru 1.82 -4.08 6.19; Ru 0.36 -2.74 -7.28; Ru -4.30 1.79 -6.26; Ru -1.42 -5.72 5.16; Ru 2.91 2.40 6.90; Ru -0.71 -3.77 6.90; Ru 1.47 0.27 7.80; Ru -3.23 -4.08 6.19; Ru 3.99 -0.01 7.05; Ru -1.06 3.43 -7.28; Ru -2.88 -4.38 -6.25; Ru 4.35 -0.34 -7.14; Ru 0.39 5.54 -6.42; Ru 2.52 -2.12 7.93; Ru -2.53 -2.12 7.92; Ru -3.58 0.27 7.80; Ru -2.49 1.32 -8.11; Ru 2.55 1.32 -8.11; Ru -2.16 -2.45 -8.02; Ru 0.00 -1.83 8.64; Ru 2.89 -2.45 -8.02; Ru 0.03 1.61 -8.80; Ru 1.46 3.72 -8.02; Ru 1.09 4.05 7.92; Ru -0.33 1.93 8.76; Ru -4.68 -2.74 -7.28; Ru 1.12 -0.79 -9.01; Ru -5.75 -0.34 -7.14; Ru -6.10 -0.01 7.05; Ru -1.07 -4.85 -8.11; Ru -1.42 4.34 8.64; Ru 1.09 -4.24 8.76; Ru -1.75 -0.16 9.70; Ru -3.93 -0.79 -9.02; Ru -1.41 -0.53 -9.76; Ru 2.16 2.22 9.45; Ru -2.89 2.22 9.45; Ru 4.71 1.93 8.76; Ru 6.51 0.27 7.80; Ru -5.04 -1.83 8.64; Ru 3.30 -0.16 9.70; Ru -5.01 1.61 -8.80; Ru 5.08 1.61 -8.80; Ru -0.31 -2.91 -9.87; Ru -1.46 -3.95 9.45; Ru 3.64 -0.53 -9.76; Ru 0.78 0.13 10.43; Ru -1.74 3.26 -9.87; Ru 1.83 1.16 -10.59; Ru 3.31 3.26 -9.87; Ru 1.82 -2.26 10.52; Ru 6.17 -0.79 -9.01; Ru -3.22 1.16 -10.59; Ru 2.17 -2.60 -10.68; Ru 0.39 3.91 10.52; Ru -3.23 -2.26 10.52; Ru -4.27 0.13 10.43; Ru 0.75 3.57 -10.68; Ru -2.88 -2.60 -10.68; Ru -0.72 -2.03 11.19; Ru -1.08 1.81 11.25; Ru -0.64 1.41 -11.36; Ru -6.46 -0.53 -9.76; Ru 0.29 -1.04 -11.70; Ru -6.80 -0.16 9.70; Ru -1.79 -5.01 -10.59; Ru 5.83 0.13 10.43; Ru 3.97 1.81 11.25; Ru 0.35 -4.36 11.25; Ru 4.32 -2.03 11.19; Ru 4.41 1.41 -11.36; Ru 2.90 4.14 11.19; Ru 1.51 2.10 12.02; Ru 0.79 -4.76 -11.36; Ru -2.40 -0.43 12.37; Ru 2.65 -0.43 12.37; Ru -4.76 -1.04 -11.70; Ru -3.53 2.10 12.02; Ru -2.11 -4.07 12.02; Ru 5.34 -1.04 -11.70; Ru 1.22 5.74 12.37"}, "run_times": ["relaxations with the learned potential PET-MAD, which propose the guest's sites, 3 runs (96 to 168 atoms): 67 to 417 s each on 16 vCPUs (AMD EPYC).", "r²SCAN relaxation, 4 runs (96 to 97 atoms): 80 to 217 s each on 8 vCPUs (AMD EPYC).", "r²SCAN single point, with a search for lower electronic states, in the DFT code, 3 runs (96 to 97 atoms): 664 to 956 s each on 8 vCPUs (AMD EPYC).", "PBEsol stresses of the perfect crystal, for its lattice, in the DFT code (2 atoms): 13 s on 16 vCPUs (AMD EPYC).", "PBEsol single point, with a search for lower electronic states, in the DFT code, 2 runs (96 to 97 atoms): 562 to 578 s each on 8 vCPUs (AMD EPYC).", "RPBE stresses of the perfect crystal, for its lattice, in the DFT code (2 atoms): 13 s on 16 vCPUs (AMD EPYC).", "RPBE single point, with a search for lower electronic states, in the DFT code, 2 runs (96 to 97 atoms): 537 to 588 s each on 8 vCPUs (AMD EPYC, Intel Xeon).", "r²SCAN relaxation, 8 runs (168 to 169 atoms): 321 to 1,321 s each on 16 vCPUs (AMD EPYC).", "r²SCAN relaxation, 12 runs (168 to 169 atoms): 14 to 106 s each on one H200.", "r²SCAN single point, with a search for lower electronic states, in the DFT code (168 atoms): 2,236 s on 16 vCPUs (AMD EPYC).", "r²SCAN single point, with a search for lower electronic states, in the DFT code, 14 runs (168 to 169 atoms): 64 to 335 s each on one H200.", "PBEsol single point, with a search for lower electronic states, in the DFT code, 5 runs (168 to 169 atoms): 30 to 54 s each on one H200.", "RPBE single point, with a search for lower electronic states, in the DFT code, 5 runs (168 to 169 atoms): 30 to 71 s each on one H200.", "r²SCAN relaxation (167 atoms): 2,015 s on 32 vCPUs (AMD EPYC)."]}